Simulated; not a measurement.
{"series": "Adsorption of the radicals CH3, NH2, OH and F on bare rutile SnO₂(110)", "what_changes": "the element", "about": "These values are gathered from the members' own records, and the series may have further members that aren't given here. A pair of members is compared in the methods that have both. The methods disagree on it if two put it in opposite orders, each by more than any stated margin, and it's otherwise too close to tell if one is within that margin. Signs are counted likewise. A percentage is null where the mean size is within the margin. Agreement between methods doesn't show that they're right.", "quantities": [{"quantity": "adsorption energy, in eV", "methods_and_checks": ["Plane-wave PAW DFT, with one adsorbate in a periodic slab's cell. A learned potential proposed the poses, r²SCAN+rVV10 relaxed the best, and the other functionals took its lowest structure, which they relaxed again on metals and left as it was elsewhere, so another form may be lower in them. Each value is for the lowest structure found in which the adsorbate stays whole, counted from the clean slab and the free adsorbate, and is negative for binding. A member that reacted in every start, or in effect in its lowest structure, is missing. Reactions weren't searched for and no barrier was calculated, so a member with no remark on a lower product may be only metastable too. Members can also differ in their cell, as each one's coverage shows, and unlike surfaces in their slab's thickness and in how fully they're ended."], "members": [{"member": "NH2", "note": "0.8 per nm²; N bonded to the surface's Sn at 2.19 Å, hydrogen-bonded; its class is unchecked against measurements", "r²SCAN+rVV10": -1.7, "rev-vdW-DF2": -1.51, "RPBE-D3": -1.31, "HSE06-D3": -1.63, "ωB97M-V": -1.69}, {"member": "OH", "note": "0.8 per nm²; O bonded to the surface's Sn at 2.07 Å; its class is unchecked against measurements", "r²SCAN+rVV10": -1.72, "rev-vdW-DF2": -1.76, "RPBE-D3": -1.52, "HSE06-D3": -1.42, "ωB97M-V": -1.42}, {"member": "F", "note": "0.8 per nm²; F bonded to the surface's Sn at 1.92 Å; its class is unchecked against measurements; its own record has a doubt", "r²SCAN+rVV10": -2.6, "rev-vdW-DF2": -2.73, "RPBE-D3": -2.46, "HSE06-D3": -1.99}], "agreement": {"margin": 0.05, "all methods": {"on_each_member's_sign": {"agree": 3, "disagree": 0}, "on_each_pair's_order": {"agree": 2, "disagree": 1}}, "rev-vdW-DF2 against r²SCAN+rVV10": {"on_each_member's_sign": {"agree": 3, "disagree": 0}, "on_each_pair's_order": {"agree": 2, "disagree": 0, "too_close_to_tell": 1}, "mean_difference": 0.00667, "mean_absolute_difference_as_percent_of_the_mean_size": 6.0, "mean_absolute_difference_in_changes_between_members_as_percent_of_their_mean_size": 35.6}, "RPBE-D3 against r²SCAN+rVV10": {"on_each_member's_sign": {"agree": 3, "disagree": 0}, "on_each_pair's_order": {"agree": 2, "disagree": 0, "too_close_to_tell": 1}, "mean_difference": 0.243, "mean_absolute_difference_as_percent_of_the_mean_size": 12.1, "mean_absolute_difference_in_changes_between_members_as_percent_of_their_mean_size": 27.8}, "HSE06-D3 against r²SCAN+rVV10": {"on_each_member's_sign": {"agree": 3, "disagree": 0}, "on_each_pair's_order": {"agree": 2, "disagree": 0, "too_close_to_tell": 1}, "mean_difference": 0.327, "mean_absolute_difference_as_percent_of_the_mean_size": 16.3, "mean_absolute_difference_in_changes_between_members_as_percent_of_their_mean_size": 60.0}, "ωB97M-V against r²SCAN+rVV10": {"on_each_member's_sign": {"agree": 2, "disagree": 0}, "on_each_pair's_order": {"agree": 0, "disagree": 0, "too_close_to_tell": 1}, "mean_difference": 0.155, "mean_absolute_difference_as_percent_of_the_mean_size": 9.1, "mean_absolute_difference_in_changes_between_members_as_percent_of_their_mean_size": null}}}]}